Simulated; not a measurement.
{"property": "energy of slip along a plane", "host": "AlSb", "host_structure": "zinc-blende", "slip": "slip by 1/2[1 -1 0] on (1 1 1), in the shuffle set", "series": ["The slip by 1/2[1 -1 0] on (1 1 1), in the shuffle set in zinc-blende crystals", "Slip in zinc-blende AlSb"], "definition": "It's the generalised stacking-fault energy: the excess over the perfect crystal, for each unit of area, as the crystal above a plane slips on that below. Its highest value is the unstable fault energy, and isn't a dislocation's Peierls barrier. On the straight path the atoms and the cell relax only along the normal. Its second half mirrors its first. On the free path they also relax sideways, at right angles to the vector. No atom relaxes along the vector, and the plane keeps its smallest cell, so a lower route may exist.", "method": "r²SCAN, with plane waves and PAW, in a leaning periodic cell of 12 atoms with no vacuum, and one slip plane in its 21 Å. The learned potential PET-MAD mapped 165 shifts, up to 1.5 Å to either side of the straight path. Its lowest route gave the free path's starts. The plane waves faded out smoothly about a cutoff of 300 eV, with Gaussian smearing of 0.05 eV, and energies are taken to zero width. It was relaxed on 6×6×1 (generalised) k-points, and its energy is on 11×11×1 (generalised). The DFT code's search for lower electronic states ran on each final structure, and included magnetic ones. HSE06, PBEsol and LDA repeated the highest points as single points on r²SCAN's structures, at 300, 300 and 300 eV. The structures were scaled by 0.997 for PBEsol and 0.989 for LDA, which brings the pure host to that functional's own volume. HSE06 took the coarser mesh, and its energies add r²SCAN's change from that to the finer one. There is no spin–orbit coupling, and no vibration or temperature. Neighbours are listed out to 3.26 Å, or to 1.22 times the nearest one's distance if that is more.", "known_errors": "The energy of slip hasn't been checked against measurements. Cells half as long again moved six curves' tops by 0.3% on average. A search on a wider grid, with about four times the points, found no lower unbroken path for any of 20 curves drawn at random.", "geometry_r2SCAN": {"vector_in_the_printed_cells_ang": [2.184, -3.783, 0.0], "its_length_ang": 4.368, "gap_between_the_atomic_planes_ang": 2.675}, "straight_path": {"highest_energy_mJ_per_m2": {"r2SCAN": 1011, "HSE06": 1021, "PBEsol": 817, "LDA": 847}, "agreement": "The methods agree on the sign. They span 204, or 22% of their mean size.", "its_share_of_the_vector": 0.5, "steepest_slope_r2SCAN_GPa": 7.9, "curve_r2SCAN": {"share_of_the_vector": [0.062, 0.125, 0.188, 0.25, 0.312, 0.375, 0.438, 0.5], "energy_mJ_per_m2": [22.4, 89.8, 203, 362, 560, 773, 945, 1011], "restoring_stress_GPa": [1.64, 3.31, 5.0, 6.6, 7.74, 7.49, 4.73, 0.0], "expansion_along_the_normal_ang": [0.0, -0.01, -0.03, -0.04, -0.04, -0.04, -0.03, -0.03], "gap_on_the_mesh_eV": [1.59, 1.49, 1.36, 1.16, 0.91, 0.69, 0.55, 0.54], "shortest_distance_across_the_plane_ang": ["Al–Sb 2.68", "Al–Sb 2.70", "Al–Sb 2.72", "Al–Sb 2.77", "Al–Sb 2.84", "Al–Sb 2.94", "Al–Sb 3.08", "Al–Sb 3.25"]}, "at_the_highest_point_r2SCAN": {"on_the_coarser_mesh_mJ_per_m2": 1012, "nearest_inequivalent_atoms": [{"element": "Al", "height_ang": -4.91, "neighbours_ang": "3 Sb at 2.674, 1 Sb at 2.693", "bader_charge_e": 1.8}, {"element": "Sb", "height_ang": -2.21, "neighbours_ang": "1 Al at 2.693, 3 Al at 2.716", "bader_charge_e": -1.7}, {"element": "Al", "height_ang": -1.21, "neighbours_ang": "3 Sb at 2.716, 2 Sb at 3.255", "bader_charge_e": 1.57}, {"element": "Sb", "height_ang": 1.21, "neighbours_ang": "3 Al at 2.709, 2 Al at 3.255", "bader_charge_e": -1.62}, {"element": "Al", "height_ang": 2.2, "neighbours_ang": "1 Sb at 2.679, 3 Sb at 2.709", "bader_charge_e": 1.75}, {"element": "Sb", "height_ang": 4.87, "neighbours_ang": "3 Al at 2.674, 1 Al at 2.679", "bader_charge_e": -1.82}], "cell_ang": [[4.368, 0.0, 0.0], [2.184, 3.783, 0.0], [-1.092, 1.892, 21.374]], "atoms_ang": ["Sb 2.184 3.783 1.349", "Al 2.184 1.261 2.239", "Sb 2.184 1.261 4.917", "Al 4.368 2.522 5.806", "Sb 4.368 2.522 8.499", "Al 2.184 3.783 9.506", "Sb 3.276 1.892 11.919", "Al 1.092 3.153 12.908", "Sb 1.092 3.153 15.587", "Al 3.276 4.414 16.475", "Sb 3.276 4.414 19.154", "Al 3.276 1.892 20.045"]}}, "free_path": {"highest_energy_mJ_per_m2": {"r2SCAN": 931, "HSE06": 941, "PBEsol": 733, "LDA": 760}, "agreement": "The methods agree on the sign. They span 208, or 25% of their mean size.", "its_share_of_the_vector": 0.5, "curve_r2SCAN": {"share_of_the_vector": [0.062, 0.125, 0.188, 0.25, 0.312, 0.375, 0.438, 0.5, 0.562, 0.625, 0.688, 0.75, 0.812, 0.875, 0.938], "energy_mJ_per_m2": [22.3, 89.3, 201, 354, 539, 731, 877, 931, 877, 731, 539, 354, 201, 89.3, 22.3], "restoring_stress_GPa": [1.64, 3.27, 4.86, 6.29, 7.14, 6.54, 3.87, 0.0, -3.87, -6.54, -7.14, -6.3, -4.86, -3.27, -1.64], "expansion_along_the_normal_ang": [-0.01, -0.02, -0.03, -0.05, -0.07, -0.09, -0.11, -0.11, -0.11, -0.09, -0.07, -0.05, -0.03, -0.02, -0.01], "move_to_the_side_ang": [0.0, -0.04, -0.11, -0.18, -0.28, -0.42, -0.53, -0.57, -0.53, -0.42, -0.28, -0.16, -0.11, -0.04, 0.0], "gap_on_the_mesh_eV": [1.59, 1.48, 1.33, 1.1, 0.85, 0.62, 0.5, 0.48, 0.5, 0.62, 0.84, 1.1, 1.33, 1.48, 1.59], "shortest_distance_across_the_plane_ang": ["Al–Sb 2.68", "Al–Sb 2.70", "Al–Sb 2.72", "Al–Sb 2.76", "Al–Sb 2.83", "Al–Sb 2.92", "Al–Sb 3.05", "Al–Sb 3.22", "Al–Sb 3.05", "Al–Sb 2.92", "Al–Sb 2.83", "Al–Sb 2.76", "Al–Sb 2.72", "Al–Sb 2.70", "Al–Sb 2.68"]}, "at_the_highest_point_r2SCAN": {"on_the_coarser_mesh_mJ_per_m2": 932, "nearest_inequivalent_atoms": [{"element": "Al", "height_ang": -4.84, "neighbours_ang": "2 Sb at 2.674, 1 Sb at 2.680, 1 Sb at 2.690", "bader_charge_e": 1.8}, {"element": "Sb", "height_ang": -2.16, "neighbours_ang": "1 Al at 2.659, 1 Al at 2.690, 2 Al at 2.738", "bader_charge_e": -1.7}, {"element": "Al", "height_ang": -1.17, "neighbours_ang": "1 Sb at 2.659, 2 Sb at 2.738, 2 Sb at 3.216", "bader_charge_e": 1.58}, {"element": "Sb", "height_ang": 1.17, "neighbours_ang": "1 Al at 2.682, 2 Al at 2.733, 2 Al at 3.216", "bader_charge_e": -1.62}, {"element": "Al", "height_ang": 2.18, "neighbours_ang": "1 Sb at 2.675, 1 Sb at 2.682, 2 Sb at 2.733", "bader_charge_e": 1.75}, {"element": "Sb", "height_ang": 4.85, "neighbours_ang": "4 Al at 2.674", "bader_charge_e": -1.82}], "cell_ang": [[4.368, 0.0, 0.0], [2.184, 3.783, 0.0], [-1.586, 1.606, 21.29]], "atoms_ang": ["Sb 2.331 3.868 1.391", "Al 2.331 1.346 2.281", "Sb 2.356 1.361 4.957", "Al 4.544 2.624 5.851", "Sb 4.332 2.501 8.530", "Al 2.099 3.734 9.526", "Sb 2.912 1.681 11.864", "Al 0.696 2.924 12.871", "Sb 0.747 2.953 15.546", "Al 2.931 4.214 16.434", "Sb 2.934 4.216 19.113", "Al 2.933 1.694 20.004"]}}, "perfect_crystal_r2SCAN": {"space_group": "F-43m (216)", "unstrained_cell_to_which_the_indices_refer": {"a_ang": 6.178, "b_ang": 6.178, "c_ang": 6.178, "alpha": 90.0, "beta": 90.0, "gamma": 90.0}, "bulk_modulus_at_fixed_shape_and_sites_GPa": 56, "unstrained_gap_eV": 1.5, "atoms": [{"element": "Sb", "neighbours_ang": "4 Al at 2.675", "bader_charge_e": -1.84}, {"element": "Al", "neighbours_ang": "4 Sb at 2.675", "bader_charge_e": 1.84}]}, "run_times": ["r²SCAN relaxation of the perfect crystal, in the DFT code (2 atoms): 8 s on 8 vCPUs (AMD EPYC).", "a search of paths of slip on the learned potential PET-MAD (8 atoms): 22 s on 16 vCPUs (AMD EPYC).", "r²SCAN single points of the perfect crystal, in the DFT code (12 atoms): 25 s on 8 vCPUs (AMD EPYC).", "r²SCAN relaxations and single points along a slip, in the DFT code, 3 runs (12 atoms): 72 to 786 s each on 16 vCPUs (AMD EPYC 9755, Intel Xeon).", "HSE06 single points on r²SCAN's structures, in the DFT code (12 atoms): 148 s on 16 vCPUs (Intel Xeon).", "PBEsol search for the perfect crystal's volume, in the DFT code (2 atoms): 4 s on 8 vCPUs (AMD EPYC).", "PBEsol single points on r²SCAN's structures, in the DFT code (12 atoms): 59 s on 16 vCPUs (AMD EPYC 9755).", "LDA search for the perfect crystal's volume, in the DFT code (2 atoms): 4 s on 8 vCPUs (AMD EPYC).", "LDA single points on r²SCAN's structures, in the DFT code (12 atoms): 42 s on 16 vCPUs (AMD EPYC 9755)."]}